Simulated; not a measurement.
{"series": "Thermal ALD from W((CH3)3CN)2(N(CH3)2)2 and Si2H6", "what_changes": "the film or its face", "about": "These values are gathered from the members' own records, and the series may have further members that aren't given here. A pair of members is compared in the methods that have both. The methods disagree on it if two put it in opposite orders, each by more than any stated margin, and it's otherwise too close to tell if one is within that margin. Signs are counted likewise. A percentage is null where the mean size is within the margin. Agreement between methods doesn't show that they're right.", "quantities": [{"quantity": "the lowest temperature at which one dose of the precursor by itself leaves a C atom a nm² in broken ligands, in K", "methods_and_checks": ["Our own mean-field simulations of thermal ALD on one face of the film, every 25 °C from 50 to 650 °C, with rate constants from plane-wave DFT: rev-vdW-DF2's structures and vibrations, and each functional's single points. Doses are 10 Pa of the precursor for 2 s and 100 Pa of each co-reactant for 10 s. optB88-vdW is close kin to rev-vdW-DF2, and RPBE has no dispersion, which can give a molecule a false barrier to landing. The model has only the film's own surface and buries free carbon only where a quantity says so, so it can miss the decomposition that ends a real window. It assumes that by-products never return, so that an uphill cycle can run, that a dose of Si or B limits itself, and that just one layer of a compound film can react in a cycle, and mixes freely. It also assumes that H and a co-reactant's own species don't crowd the precursor's, though in DFT's layers they do. Many windows rest on that, so a note gives rev-vdW-DF2's value with shared crowding where it differs. Each cycle has its own list of steps, whose choice can change a carbon-bearing precursor's growth hundreds of times, and decide whether there is any. A full layer can jam, since a step's products need their whole size in it, which can give a false lack of growth. Growth can be very sensitive to those sizes: making one residue 7% smaller cut one cycle's a hundredfold, and giving fragments that differ only in H their own sizes, in place of one, moved some onsets by over 200 K, in several functionals alike. Growth counts as the film's where it's near its composition, the precursor doesn't go on depositing with its residues, and no one foreign solid stays favoured, with over one atom a nm² of its foreign elements on the face, through all the doses (in unlimited growth, the precursor's) of the last cycle, or of most of the last ones where they swing. One usually is after some dose, so a real film may be impure. Growth doesn't count as self-limited where a longer dose of the precursor, or of a co-reactant with Al or Zn, was found to raise the deposit steeply, to several layers. All four functionals put every checked deposition from a halide, a carbonyl or RuO4 too far uphill, by about half of its enthalpy's mean size, so a lack of growth, or etching, may be false even where they agree. This model missed our pass mark against published processes (70% of each outcome right, and temperatures within 50 K, better than guessing their median and 75% in order). So did an earlier version, whose cases guided its changes. It ran at its own doses, on flat faces, and is fitted to no case, but wasn't built blind to any. Growth counted, self-limited or not, at any temperature that the paper tried, unless one foreign solid stayed favoured. The figures are rev-vdW-DF2's. Its new cases are too few for a pass. Of 6 processes that grew the metal, it grew it in 3, but all of those are just old cases with one more dose. In 6 that grew an oxide or a nitride, it grew no metal, but nothing else either. For 7 precursors, its temperatures of decomposition were a mean 219 K from the published ones (42% of the absolute temperature; +162 K with its sign), or 120 K (23%; +40 K) if their carbon can become graphite, against 85 K for guessing their median. Many of the published ones are only upper bounds, and one is disputed. On the old cases, which are no test of the changes, it grew the metal in 19 of the 24 that did (RPBE in 4, and rev-vdW-DF2 in 2 if every adsorbate crowds every other), and wrongly in 3 of the 11 that didn't. It was off by 78 K (16%; +58 K) in 18 lowest reported temperatures of growth, against 47 K for guessing, and by 267 K (50%; +255 K) in 8 of decomposition, or 126 K (24%; +37 K) with graphite, against 86 K. Temperatures outside 50 to 650 °C count as those ends, and without graphite 9 of the 15 precursors didn't decompose below 650 °C. Most of the processes that grew the metal burn the ligands of Ru, Rh or Ir, and none confirms the model's growth from a chloride, or of a silicide or an aluminide. The model also missed our pass mark on published processes for Co, Cu, Ni, Pt, W and four nitrides, with no silicide or aluminide among them. They were listed beforehand, but the model was then changed after runs on closely related cycles, and a few weren't calculated. In rev-vdW-DF2 it grew the metal in 13 of 15 that did (7 if every adsorbate crowds every other, and 4 in RPBE), though two of those were only a Cu precursor's own decomposition. The count stayed at 13 until more of nitrogen's steps were added, which made it 14, but that came after these results had been seen, so the gain is no test. It grew the metal in just 2 of 12 more that had been set aside as poorer tests. It grew a conducting nitride in 2 of 10 that did, and only from 450 °C. Of 28 that gave an oxide, another nitride or nothing, it wrongly grew the conductor in 11 (4 with that crowding), and nothing in 14. With O₂ or O₃ as the only co-reactant, all 12 processes of Co, Cu, Ni and W really gave oxides, but it gave the metal in 7. It was off by a mean 122 K (23% of the absolute temperature; +89 K with its sign) in 11 lowest reported temperatures of growth, most of all on the nitrides, against 79 K for guessing their median. In 11 temperatures of decomposition, many only bounds and none on Cu or Ni, it was off by 264 K (51%; +264 K), or 135 K (26%; +84 K) with graphite, against 66 K. Those figures count as 650 °C the 2 that didn't grow below that, and the 7 that didn't decompose (1 with graphite)."], "members": [{"member": "W(110)", "note": "Perhaps lower in rev-vdW-DF2, r²SCAN+rVV10, optB88-vdW and RPBE. The precursor's carbon has no sink in the model's main runs, so any that stays shuts the face, and limits the growth by assumption. A lack of deposition by the precursor alone, or a window's upper end, is therefore no sign that it's stable. In the other limit, if its carbon can also become graphite with no barrier, which may be too easy, the precursor alone first goes on depositing at 450 °C in rev-vdW-DF2. Only bare C atoms and chains become graphite, so any other fragments can jam the face, and delay that by over 100 K.", "rev-vdW-DF2": 323.0, "r²SCAN+rVV10": 323.0, "optB88-vdW": 323.0, "RPBE": 323.0}, {"member": "tetragonal WSi₂(112)", "note": "None up to 923 K in RPBE. Perhaps lower in optB88-vdW. With shared crowding, 473 K. Any metal from the precursor by itself grows at this compound face's rates, though it would soon cover the face, so such growth may be false. The precursor's carbon has no sink in the model's main runs, so any that stays shuts the face, and limits the growth by assumption. A lack of deposition by the precursor alone, or a window's upper end, is therefore no sign that it's stable. In the other limit, if its carbon can also become graphite with no barrier, which may be too easy, the precursor alone first goes on depositing at 600 °C in rev-vdW-DF2. Only bare C atoms and chains become graphite, so any other fragments can jam the face, and delay that by over 100 K. Near or below the simulated amounts of N*, DFT's layers rebuild the face or react, so their saturation is unsure, and a real face may go on reacting.", "rev-vdW-DF2": 498.0, "r²SCAN+rVV10": 423.0, "optB88-vdW": 323.0}], "agreement": {"margin": 25.0, "all methods but RPBE": {"on_each_member's_sign": {"agree": 2, "disagree": 0}, "on_each_pair's_order": {"agree": 0, "disagree": 0, "too_close_to_tell": 1}}, "all methods": {"on_each_member's_sign": {"agree": 2, "disagree": 0}, "on_each_pair's_order": {"agree": 0, "disagree": 0, "too_close_to_tell": 1}}, "r²SCAN+rVV10 against rev-vdW-DF2": {"on_each_member's_sign": {"agree": 2, "disagree": 0}, "on_each_pair's_order": {"agree": 1, "disagree": 0}, "mean_difference": -37.5, "mean_absolute_difference_as_percent_of_the_mean_size": 9.1, "mean_absolute_difference_in_changes_between_members_as_percent_of_their_mean_size": 42.9}, "optB88-vdW against rev-vdW-DF2": {"on_each_member's_sign": {"agree": 2, "disagree": 0}, "on_each_pair's_order": {"agree": 0, "disagree": 0, "too_close_to_tell": 1}, "mean_difference": -87.5, "mean_absolute_difference_as_percent_of_the_mean_size": 21.3, "mean_absolute_difference_in_changes_between_members_as_percent_of_their_mean_size": 100.0}}}, {"quantity": "the lowest temperature at which the precursor by itself goes on depositing if its carbon can also become graphite with no barrier, in K", "methods_and_checks": ["Our own mean-field simulations of thermal ALD on one face of the film, every 25 °C from 50 to 650 °C, with rate constants from plane-wave DFT: rev-vdW-DF2's structures and vibrations, and each functional's single points. Doses are 10 Pa of the precursor for 2 s and 100 Pa of each co-reactant for 10 s. optB88-vdW is close kin to rev-vdW-DF2, and RPBE has no dispersion, which can give a molecule a false barrier to landing. The model has only the film's own surface and buries free carbon only where a quantity says so, so it can miss the decomposition that ends a real window. It assumes that by-products never return, so that an uphill cycle can run, that a dose of Si or B limits itself, and that just one layer of a compound film can react in a cycle, and mixes freely. It also assumes that H and a co-reactant's own species don't crowd the precursor's, though in DFT's layers they do. Many windows rest on that, so a note gives rev-vdW-DF2's value with shared crowding where it differs. Each cycle has its own list of steps, whose choice can change a carbon-bearing precursor's growth hundreds of times, and decide whether there is any. A full layer can jam, since a step's products need their whole size in it, which can give a false lack of growth. Growth can be very sensitive to those sizes: making one residue 7% smaller cut one cycle's a hundredfold, and giving fragments that differ only in H their own sizes, in place of one, moved some onsets by over 200 K, in several functionals alike. Growth counts as the film's where it's near its composition, the precursor doesn't go on depositing with its residues, and no one foreign solid stays favoured, with over one atom a nm² of its foreign elements on the face, through all the doses (in unlimited growth, the precursor's) of the last cycle, or of most of the last ones where they swing. One usually is after some dose, so a real film may be impure. Growth doesn't count as self-limited where a longer dose of the precursor, or of a co-reactant with Al or Zn, was found to raise the deposit steeply, to several layers. All four functionals put every checked deposition from a halide, a carbonyl or RuO4 too far uphill, by about half of its enthalpy's mean size, so a lack of growth, or etching, may be false even where they agree. This model missed our pass mark against published processes (70% of each outcome right, and temperatures within 50 K, better than guessing their median and 75% in order). So did an earlier version, whose cases guided its changes. It ran at its own doses, on flat faces, and is fitted to no case, but wasn't built blind to any. Growth counted, self-limited or not, at any temperature that the paper tried, unless one foreign solid stayed favoured. The figures are rev-vdW-DF2's. Its new cases are too few for a pass. Of 6 processes that grew the metal, it grew it in 3, but all of those are just old cases with one more dose. In 6 that grew an oxide or a nitride, it grew no metal, but nothing else either. For 7 precursors, its temperatures of decomposition were a mean 219 K from the published ones (42% of the absolute temperature; +162 K with its sign), or 120 K (23%; +40 K) if their carbon can become graphite, against 85 K for guessing their median. Many of the published ones are only upper bounds, and one is disputed. On the old cases, which are no test of the changes, it grew the metal in 19 of the 24 that did (RPBE in 4, and rev-vdW-DF2 in 2 if every adsorbate crowds every other), and wrongly in 3 of the 11 that didn't. It was off by 78 K (16%; +58 K) in 18 lowest reported temperatures of growth, against 47 K for guessing, and by 267 K (50%; +255 K) in 8 of decomposition, or 126 K (24%; +37 K) with graphite, against 86 K. Temperatures outside 50 to 650 °C count as those ends, and without graphite 9 of the 15 precursors didn't decompose below 650 °C. Most of the processes that grew the metal burn the ligands of Ru, Rh or Ir, and none confirms the model's growth from a chloride, or of a silicide or an aluminide. The model also missed our pass mark on published processes for Co, Cu, Ni, Pt, W and four nitrides, with no silicide or aluminide among them. They were listed beforehand, but the model was then changed after runs on closely related cycles, and a few weren't calculated. In rev-vdW-DF2 it grew the metal in 13 of 15 that did (7 if every adsorbate crowds every other, and 4 in RPBE), though two of those were only a Cu precursor's own decomposition. The count stayed at 13 until more of nitrogen's steps were added, which made it 14, but that came after these results had been seen, so the gain is no test. It grew the metal in just 2 of 12 more that had been set aside as poorer tests. It grew a conducting nitride in 2 of 10 that did, and only from 450 °C. Of 28 that gave an oxide, another nitride or nothing, it wrongly grew the conductor in 11 (4 with that crowding), and nothing in 14. With O₂ or O₃ as the only co-reactant, all 12 processes of Co, Cu, Ni and W really gave oxides, but it gave the metal in 7. It was off by a mean 122 K (23% of the absolute temperature; +89 K with its sign) in 11 lowest reported temperatures of growth, most of all on the nitrides, against 79 K for guessing their median. In 11 temperatures of decomposition, many only bounds and none on Cu or Ni, it was off by 264 K (51%; +264 K), or 135 K (26%; +84 K) with graphite, against 66 K. Those figures count as 650 °C the 2 that didn't grow below that, and the 7 that didn't decompose (1 with graphite)."], "members": [{"member": "W(110)", "note": "No temperature can be given in RPBE. The precursor's carbon has no sink in the model's main runs, so any that stays shuts the face, and limits the growth by assumption. A lack of deposition by the precursor alone, or a window's upper end, is therefore no sign that it's stable. In the other limit, if its carbon can also become graphite with no barrier, which may be too easy, the precursor alone first goes on depositing at 450 °C in rev-vdW-DF2. Only bare C atoms and chains become graphite, so any other fragments can jam the face, and delay that by over 100 K.", "rev-vdW-DF2": 723.0, "r²SCAN+rVV10": 798.0, "optB88-vdW": 723.0}, {"member": "tetragonal WSi₂(112)", "note": "No temperature can be given in RPBE. Any metal from the precursor by itself grows at this compound face's rates, though it would soon cover the face, so such growth may be false. The precursor's carbon has no sink in the model's main runs, so any that stays shuts the face, and limits the growth by assumption. A lack of deposition by the precursor alone, or a window's upper end, is therefore no sign that it's stable. In the other limit, if its carbon can also become graphite with no barrier, which may be too easy, the precursor alone first goes on depositing at 600 °C in rev-vdW-DF2. Only bare C atoms and chains become graphite, so any other fragments can jam the face, and delay that by over 100 K. Near or below the simulated amounts of N*, DFT's layers rebuild the face or react, so their saturation is unsure, and a real face may go on reacting.", "rev-vdW-DF2": 873.0, "r²SCAN+rVV10": 873.0, "optB88-vdW": 873.0}], "agreement": {"margin": 25.0, "all methods": {"on_each_member's_sign": {"agree": 2, "disagree": 0}, "on_each_pair's_order": {"agree": 1, "disagree": 0}}, "r²SCAN+rVV10 against rev-vdW-DF2": {"on_each_member's_sign": {"agree": 2, "disagree": 0}, "on_each_pair's_order": {"agree": 1, "disagree": 0}, "mean_difference": 37.5, "mean_absolute_difference_as_percent_of_the_mean_size": 4.7, "mean_absolute_difference_in_changes_between_members_as_percent_of_their_mean_size": 50.0}, "optB88-vdW against rev-vdW-DF2": {"on_each_member's_sign": {"agree": 2, "disagree": 0}, "on_each_pair's_order": {"agree": 1, "disagree": 0}, "mean_difference": 0.0, "mean_absolute_difference_as_percent_of_the_mean_size": 0.0, "mean_absolute_difference_in_changes_between_members_as_percent_of_their_mean_size": 0.0}}}, {"quantity": "the width of the film's window of self-limited growth up to 400 °C, in K (25 for each temperature in it)", "methods_and_checks": ["Our own mean-field simulations of thermal ALD on one face of the film, every 25 °C from 50 to 650 °C, with rate constants from plane-wave DFT: rev-vdW-DF2's structures and vibrations, and each functional's single points. Doses are 10 Pa of the precursor for 2 s and 100 Pa of each co-reactant for 10 s. optB88-vdW is close kin to rev-vdW-DF2, and RPBE has no dispersion, which can give a molecule a false barrier to landing. The model has only the film's own surface and buries free carbon only where a quantity says so, so it can miss the decomposition that ends a real window. It assumes that by-products never return, so that an uphill cycle can run, that a dose of Si or B limits itself, and that just one layer of a compound film can react in a cycle, and mixes freely. It also assumes that H and a co-reactant's own species don't crowd the precursor's, though in DFT's layers they do. Many windows rest on that, so a note gives rev-vdW-DF2's value with shared crowding where it differs. Each cycle has its own list of steps, whose choice can change a carbon-bearing precursor's growth hundreds of times, and decide whether there is any. A full layer can jam, since a step's products need their whole size in it, which can give a false lack of growth. Growth can be very sensitive to those sizes: making one residue 7% smaller cut one cycle's a hundredfold, and giving fragments that differ only in H their own sizes, in place of one, moved some onsets by over 200 K, in several functionals alike. Growth counts as the film's where it's near its composition, the precursor doesn't go on depositing with its residues, and no one foreign solid stays favoured, with over one atom a nm² of its foreign elements on the face, through all the doses (in unlimited growth, the precursor's) of the last cycle, or of most of the last ones where they swing. One usually is after some dose, so a real film may be impure. Growth doesn't count as self-limited where a longer dose of the precursor, or of a co-reactant with Al or Zn, was found to raise the deposit steeply, to several layers. All four functionals put every checked deposition from a halide, a carbonyl or RuO4 too far uphill, by about half of its enthalpy's mean size, so a lack of growth, or etching, may be false even where they agree. This model missed our pass mark against published processes (70% of each outcome right, and temperatures within 50 K, better than guessing their median and 75% in order). So did an earlier version, whose cases guided its changes. It ran at its own doses, on flat faces, and is fitted to no case, but wasn't built blind to any. Growth counted, self-limited or not, at any temperature that the paper tried, unless one foreign solid stayed favoured. The figures are rev-vdW-DF2's. Its new cases are too few for a pass. Of 6 processes that grew the metal, it grew it in 3, but all of those are just old cases with one more dose. In 6 that grew an oxide or a nitride, it grew no metal, but nothing else either. For 7 precursors, its temperatures of decomposition were a mean 219 K from the published ones (42% of the absolute temperature; +162 K with its sign), or 120 K (23%; +40 K) if their carbon can become graphite, against 85 K for guessing their median. Many of the published ones are only upper bounds, and one is disputed. On the old cases, which are no test of the changes, it grew the metal in 19 of the 24 that did (RPBE in 4, and rev-vdW-DF2 in 2 if every adsorbate crowds every other), and wrongly in 3 of the 11 that didn't. It was off by 78 K (16%; +58 K) in 18 lowest reported temperatures of growth, against 47 K for guessing, and by 267 K (50%; +255 K) in 8 of decomposition, or 126 K (24%; +37 K) with graphite, against 86 K. Temperatures outside 50 to 650 °C count as those ends, and without graphite 9 of the 15 precursors didn't decompose below 650 °C. Most of the processes that grew the metal burn the ligands of Ru, Rh or Ir, and none confirms the model's growth from a chloride, or of a silicide or an aluminide. The model also missed our pass mark on published processes for Co, Cu, Ni, Pt, W and four nitrides, with no silicide or aluminide among them. They were listed beforehand, but the model was then changed after runs on closely related cycles, and a few weren't calculated. In rev-vdW-DF2 it grew the metal in 13 of 15 that did (7 if every adsorbate crowds every other, and 4 in RPBE), though two of those were only a Cu precursor's own decomposition. The count stayed at 13 until more of nitrogen's steps were added, which made it 14, but that came after these results had been seen, so the gain is no test. It grew the metal in just 2 of 12 more that had been set aside as poorer tests. It grew a conducting nitride in 2 of 10 that did, and only from 450 °C. Of 28 that gave an oxide, another nitride or nothing, it wrongly grew the conductor in 11 (4 with that crowding), and nothing in 14. With O₂ or O₃ as the only co-reactant, all 12 processes of Co, Cu, Ni and W really gave oxides, but it gave the metal in 7. It was off by a mean 122 K (23% of the absolute temperature; +89 K with its sign) in 11 lowest reported temperatures of growth, most of all on the nitrides, against 79 K for guessing their median. In 11 temperatures of decomposition, many only bounds and none on Cu or Ni, it was off by 264 K (51%; +264 K), or 135 K (26%; +84 K) with graphite, against 66 K. Those figures count as 650 °C the 2 that didn't grow below that, and the 7 that didn't decompose (1 with graphite)."], "members": [{"member": "W(110)", "note": "The precursor's carbon has no sink in the model's main runs, so any that stays shuts the face, and limits the growth by assumption. A lack of deposition by the precursor alone, or a window's upper end, is therefore no sign that it's stable. In the other limit, if its carbon can also become graphite with no barrier, which may be too easy, the precursor alone first goes on depositing at 450 °C in rev-vdW-DF2. Only bare C atoms and chains become graphite, so any other fragments can jam the face, and delay that by over 100 K.", "rev-vdW-DF2": 0.0, "r²SCAN+rVV10": 0.0, "optB88-vdW": 0.0, "RPBE": 0.0}, {"member": "tetragonal WSi₂(112)", "note": "Any metal from the precursor by itself grows at this compound face's rates, though it would soon cover the face, so such growth may be false. The precursor's carbon has no sink in the model's main runs, so any that stays shuts the face, and limits the growth by assumption. A lack of deposition by the precursor alone, or a window's upper end, is therefore no sign that it's stable. In the other limit, if its carbon can also become graphite with no barrier, which may be too easy, the precursor alone first goes on depositing at 600 °C in rev-vdW-DF2. Only bare C atoms and chains become graphite, so any other fragments can jam the face, and delay that by over 100 K. Near or below the simulated amounts of N* and Si*, DFT's layers rebuild the face or react, so their saturation is unsure, and a real face may go on reacting.", "rev-vdW-DF2": 0.0, "r²SCAN+rVV10": 0.0, "optB88-vdW": 0.0, "RPBE": 0.0}], "agreement": {"margin": 25.0, "all methods but RPBE": {"on_each_member's_sign": {"agree": 0, "disagree": 0, "too_close_to_tell": 2}, "on_each_pair's_order": {"agree": 0, "disagree": 0, "too_close_to_tell": 1}}, "all methods": {"on_each_member's_sign": {"agree": 0, "disagree": 0, "too_close_to_tell": 2}, "on_each_pair's_order": {"agree": 0, "disagree": 0, "too_close_to_tell": 1}}, "r²SCAN+rVV10 against rev-vdW-DF2": {"on_each_member's_sign": {"agree": 0, "disagree": 0, "too_close_to_tell": 2}, "on_each_pair's_order": {"agree": 0, "disagree": 0, "too_close_to_tell": 1}, "mean_difference": 0.0, "mean_absolute_difference_as_percent_of_the_mean_size": null, "mean_absolute_difference_in_changes_between_members_as_percent_of_their_mean_size": null}, "optB88-vdW against rev-vdW-DF2": {"on_each_member's_sign": {"agree": 0, "disagree": 0, "too_close_to_tell": 2}, "on_each_pair's_order": {"agree": 0, "disagree": 0, "too_close_to_tell": 1}, "mean_difference": 0.0, "mean_absolute_difference_as_percent_of_the_mean_size": null, "mean_absolute_difference_in_changes_between_members_as_percent_of_their_mean_size": null}, "RPBE against rev-vdW-DF2": {"on_each_member's_sign": {"agree": 0, "disagree": 0, "too_close_to_tell": 2}, "on_each_pair's_order": {"agree": 0, "disagree": 0, "too_close_to_tell": 1}, "mean_difference": 0.0, "mean_absolute_difference_as_percent_of_the_mean_size": null, "mean_absolute_difference_in_changes_between_members_as_percent_of_their_mean_size": null}}}]}